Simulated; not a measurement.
{"subject": "Diffusion of P along the coincidence interface of Ru(0001) with N-terminated TiN(111)", "series": ["Solutes and the host's own atoms diffusing along the coincidence interface of Ru(0001) with N-terminated TiN(111), in which the moving element changes", "Diffusion of P along interfaces of Ru (hcp), in which the liner or cap changes"], "method": "Plane-wave PAW r²SCAN, at a cutoff of 510 eV, with no spin–orbit coupling, zero-point energy, tunnelling or entropy. The periodic cell has 187 sites and one defect, 10.8 Å from its images. Its size is fixed, as are the atoms at its second interface, 12.3 Å away through the Ru and 8.9 Å on the other side. The perfect crystal's cell has 96 sites, and meshes that are about as dense. A learned potential proposed the defect's forms and the hops between them, some of several atoms at once, from 4.5 Å into the Ru, where heights are negative, to 1.0 Å beyond the interface. The guest wasn't tried on the sites of the TiN or inside that, where it may lie lower. An optimiser of ours then relaxed on r²SCAN's forces the forms that might be lowest, and the forms and saddles of the lowest routes, aiming at 0.03 eV/Å, on 4 k-points and with a Gaussian smearing of 0.25 eV. Those runs had no spin. For some lesser hop it found only a path that stays under the route's top, and no saddle. Hops in which atoms pass from site to site in a ring round the cell were left out. Each relaxed hop was traced from end to end, in steps that move no atom by more than about 1 Å, so a short one may have no points but its ends and its top. No frequencies were calculated. Each energy is a single point on 27 k-points, with a search for lower electronic states, extrapolated from a smearing of 0.15 eV. There the program solves a few k-points and interpolates to the rest, and the search's trials take a coarser mesh. The other methods are such single points on r²SCAN's deciding structures, on 27 k-points, scaled to their own volume of Ru: PBEsol (480 eV, lengths × 0.9954) and RPBE (480 eV, lengths × 1.0116). Lengths, charges and moments are r²SCAN's. A route is a chain of hops that carries P on without end, at least partly along the named direction, and its migration barrier is its highest point over that defect's lowest form. A guest and its vacancy or extra atom travel together, within about half the cell's width, so routes on which they part are left out. Each activation energy counts from the lowest state in its own cell, so where the interface binds the mover it can have a higher one than the crystal and still carry more. An activation energy adds the cost of forming that defect from the lowest state of P in the same cell, with the host's atoms taken from or given to the perfect crystal.", "known_errors": "In random cases without a gap, a second search, twice as hard and on another potential, changed the easiest direction's value by 0.03 eV on average (2% of the mean value), and by over 0.1 eV in 4 of 32, and the other direction's by 0.02 eV on average (1% of the mean value), and by over 0.1 eV in 3 of 32. In tests, mostly of metals' grain boundaries, a new search in a cell of about twice the area changed the easiest direction's value by 0.15 eV on average (8% of the mean value), and by over 0.1 eV in 7 of 12, and the other direction's by 0.13 eV on average (6% of the mean value), and by over 0.1 eV in 3 of 11. One ordered boundary or interface at 0 K isn't a real one, which is more disordered and has many routes.", "lab_check": "This sort missed its lab check, of activation energies along wires' interfaces. Differences between liners or caps were off by 0.39 eV, or 128% of their measured size. Real liners and caps are often amorphous, and ours are crystals.", "clean_interface": {"method": "r²SCAN", "surface_cells_of_wire_and_partner": [16, 13], "angle_between_their_shortest_lattice_vectors_deg": 13.9, "wire_strain_percent": 0, "partner_principal_strains_percent": [0.3, 0.3], "wire_thickness_A": 12.3, "partner_thickness_A": 8.9, "wire_atoms_in_a_full_layer": 16, "wire_atoms_added_at_the_interface": 0, "wires_outer_layers": [{"atoms": 16, "spacing_from_the_partners_first_layer_A": 1.81}], "pairs_across_the_interface": {"Ru-N": {"shortest_A": 2.0, "within_2.6_A": {"pairs_per_nm2": 23.7, "mean_A": 2.21}}, "Ru-Ti": {"shortest_A": 2.84, "within_3.67_A": {"pairs_per_nm2": 36.5, "mean_A": 3.27}}}, "work_of_separation_J_m2": 2.63, "work_of_parting_one_layer_within_the_wire_J_m2": 5.77, "found_by": "learned potentials' searches over translations and the number of the wire's atoms, with the lowest forms relaxed in r²SCAN. The orientation and termination were chosen, and the interface was kept sharp."}, "in_the_perfect_crystal": [{"defect": "P on a site", "searched": {"PET-MAD": {"starts": 5, "forms": 1}, "r²SCAN": {"forms": 1}}, "forms": [{"form": "A", "P": {"neighbours_A": {"Ru": [2.63, 2.63, 2.63, 2.63, 2.63, 2.64, 2.71, 2.72, 2.72, 2.72, 2.73, 2.73]}, "next_atom_beyond_those_A": 3.78, "Voronoi_volume_A3": 13.5, "from_the_nearest_Ru_site_A": 0.01, "Bader_charge_e": -0.37}, "over_the_lowest_form_eV": {"r²SCAN": 0.0}}], "lowest_form_over_the_lowest_state_of_P_here_eV": {"r²SCAN": 0.0, "PBEsol": 0.0, "RPBE": 0.0}}, {"defect": "P in place of Ru, with one Ru vacancy", "searched": {"PET-MAD": {"starts": 40, "forms": 12, "paths": 40}, "r²SCAN": {"forms": 3, "paths": 2, "further_tops_looked_at": 1}}, "forms": [{"form": "A", "P": {"neighbours_A": {"Ru": [2.57, 2.57, 2.58, 2.58, 2.66, 2.69, 2.69, 2.72, 2.72, 2.81, 2.81]}, "next_atom_beyond_those_A": 3.72, "Voronoi_volume_A3": 14.6, "from_the_nearest_Ru_site_A": 0.11, "Bader_charge_e": -0.38}, "emptiest_Ru_site_before_it_was_emptied": {"neighbours_A": {"Ru": [2.64, 2.64, 2.64, 2.64, 2.64, 2.64, 2.7, 2.7, 2.7, 2.7, 2.7, 2.7]}, "next_atom_beyond_those_A": 3.78, "Voronoi_volume_A3": 13.5}, "nearest_atom_to_that_site_now_A": 2.54, "P_to_that_A": 2.54, "over_the_lowest_form_eV": {"r²SCAN": 0.0}}, {"form": "B", "P": {"neighbours_A": {"Ru": [2.31, 2.32, 2.32, 2.32]}, "next_atom_beyond_those_A": 3.02, "Voronoi_volume_A3": 16.4, "from_the_nearest_Ru_site_A": 1.31, "Bader_charge_e": -0.11}, "emptiest_Ru_site_before_it_was_emptied": {"neighbours_A": {"Ru": [2.64, 2.64, 2.64, 2.64, 2.64, 2.64, 2.7, 2.7, 2.7, 2.7, 2.7, 2.7]}, "next_atom_beyond_those_A": 3.78, "Voronoi_volume_A3": 13.5}, "nearest_atom_to_that_site_now_A": 1.33, "P_to_that_A": 1.33, "over_the_lowest_form_eV": {"r²SCAN": 0.08}}, {"form": "C", "P": {"neighbours_A": {"Ru": [2.57, 2.58, 2.59, 2.59, 2.59, 2.6, 2.69, 2.7, 2.75, 2.85, 2.86]}, "next_atom_beyond_those_A": 3.66, "Voronoi_volume_A3": 14.4, "from_the_nearest_Ru_site_A": 0.16, "Bader_charge_e": -0.39}, "emptiest_Ru_site_before_it_was_emptied": {"neighbours_A": {"Ru": [2.64, 2.64, 2.64, 2.64, 2.64, 2.64, 2.7, 2.7, 2.7, 2.7, 2.7, 2.7]}, "next_atom_beyond_those_A": 3.78, "Voronoi_volume_A3": 13.5}, "nearest_atom_to_that_site_now_A": 2.61, "P_to_that_A": 2.71, "over_the_lowest_form_eV": {"r²SCAN": 0.09}}], "lowest_form_over_the_lowest_state_of_P_here_eV": {"r²SCAN": 2.3, "PBEsol": 2.54, "RPBE": 2.17}, "main_hops": [{"hop": 1, "between_forms": ["A", "B"], "atoms_that_move_A": [["P", 1.21]], "P_at_the_top": {"neighbours_A": {"Ru": [2.34, 2.35, 2.35, 2.35]}, "next_atom_beyond_those_A": 2.86, "Voronoi_volume_A3": 16.2, "Bader_charge_e": -0.17}, "top_over_its_two_ends_eV": {"r²SCAN": [0.1, 0.02]}, "top_over_the_lowest_form_eV": {"r²SCAN": 0.1}}, {"hop": 2, "between_forms": ["A", "C"], "atoms_that_move_A": [["Ru", 2.57]], "Ru_at_the_top": {"neighbours_A": {"P": [2.25], "Ru": [2.42, 2.54, 2.72, 2.74, 2.82]}, "next_atom_beyond_those_A": 2.93, "Voronoi_volume_A3": 17.3, "Bader_charge_e": 0.05}, "top_over_its_two_ends_eV": {"r²SCAN": [1.32, 1.23]}, "top_over_the_lowest_form_eV": {"r²SCAN": 1.32}}], "lowest_route_in_any_direction": {"hops_in_a_repeat": 8, "repeat_A": 4.26, "highest_hop": 2, "migration_barrier_eV": {"r²SCAN": 1.32, "PBEsol": 1.42, "RPBE": 1.18}}}, {"defect": "P as an interstitial, or on a site beside an interstitial Ru atom", "searched": {"PET-MAD": {"starts": 87, "forms": 15, "paths": 246}, "r²SCAN": {"forms": 2, "paths": 1, "further_tops_looked_at": 11}}, "forms": [{"form": "A", "P": {"neighbours_A": {"Ru": [2.13, 2.13, 2.13, 2.13, 2.13, 2.13]}, "next_atom_beyond_those_A": 3.34, "Voronoi_volume_A3": 9.7, "from_the_nearest_Ru_site_A": 1.89, "Bader_charge_e": 0.13}, "over_the_lowest_form_eV": {"r²SCAN": 0.0}}], "lowest_form_over_the_lowest_state_of_P_here_eV": {"r²SCAN": 3.06, "PBEsol": 3.37, "RPBE": 2.77}, "main_hops": [{"hop": 1, "between_forms": ["A", "A"], "atoms_that_move_A": [["P", 2.71]], "P_at_the_top": {"neighbours_A": {"Ru": [2.04, 2.07, 2.07, 2.17]}, "next_atom_beyond_those_A": 2.85, "Voronoi_volume_A3": 11.5, "Bader_charge_e": 0.52}}], "lowest_route_in_any_direction": {"hops_in_a_repeat": 1, "repeat_A": 2.7, "highest_hop": 1}}], "at_the_interface": [{"defect": "P on a site", "searched": {"PET-MAD": {"starts": 28, "forms": 13}, "r²SCAN": {"forms": 2}}, "forms": [{"form": "A", "P": {"height_A": -1.39, "neighbours_A": {"Ru": [2.26, 2.34, 2.34, 2.46, 2.52, 2.66], "N": [2.85]}, "next_atom_beyond_those_A": 2.88, "Voronoi_volume_A3": 13.1, "from_the_nearest_Ru_site_A": 0.63, "Bader_charge_e": -0.1}, "over_the_lowest_form_eV": {"r²SCAN": 0.0}}, {"form": "B", "P": {"height_A": -1.36, "neighbours_A": {"Ru": [2.35, 2.35, 2.35, 2.48, 2.48, 2.48]}, "next_atom_beyond_those_A": 2.87, "Voronoi_volume_A3": 12.7, "from_the_nearest_Ru_site_A": 0.48, "Bader_charge_e": -0.12}, "over_the_lowest_form_eV": {"r²SCAN": 0.06}}], "lowest_form_over_the_lowest_state_of_P_here_eV": {"r²SCAN": 0.0, "PBEsol": 0.0, "RPBE": 0.0}}, {"defect": "P in place of Ru, with one Ru vacancy", "searched": {"PET-MAD": {"starts": 288, "forms": 280, "paths": 308}, "r²SCAN": {"forms": 24, "paths": 13, "further_tops_looked_at": 11}}, "forms": [{"form": "A", "P": {"height_A": -1.34, "neighbours_A": {"Ru": [2.36, 2.36, 2.37, 2.41, 2.44, 2.45]}, "next_atom_beyond_those_A": 2.88, "Voronoi_volume_A3": 12.6, "from_the_nearest_Ru_site_A": 0.47, "Bader_charge_e": -0.1}, "emptiest_Ru_site_before_it_was_emptied": {"height_A": -0.82, "neighbours_A": {"N": [2.2, 2.25]}, "next_atom_beyond_those_A": 2.6, "Voronoi_volume_A3": 12.6}, "nearest_atom_to_that_site_now_A": 2.29, "P_to_that_A": 4.66, "over_the_lowest_form_eV": {"r²SCAN": 0.0}}, {"form": "B", "P": {"height_A": -1.39, "neighbours_A": {"Ru": [2.27, 2.3, 2.37, 2.48, 2.49]}, "next_atom_beyond_those_A": 2.77, "Voronoi_volume_A3": 14.0, "from_the_nearest_Ru_site_A": 0.63, "Bader_charge_e": -0.11}, "emptiest_Ru_site_before_it_was_emptied": {"height_A": -0.82, "neighbours_A": {"N": [2.2, 2.25]}, "next_atom_beyond_those_A": 2.6, "Voronoi_volume_A3": 12.6}, "nearest_atom_to_that_site_now_A": 2.31, "P_to_that_A": 2.85, "over_the_lowest_form_eV": {"r²SCAN": 0.08}}, {"form": "C", "P": {"height_A": -0.86, "neighbours_A": {"N": [1.75]}, "next_atom_beyond_those_A": 2.39, "Voronoi_volume_A3": 13.2, "from_the_nearest_Ru_site_A": 0.45, "Bader_charge_e": 0.49}, "emptiest_Ru_site_before_it_was_emptied": {"height_A": -0.82, "neighbours_A": {"N": [2.2, 2.25]}, "next_atom_beyond_those_A": 2.6, "Voronoi_volume_A3": 12.6}, "nearest_atom_to_that_site_now_A": 2.25, "P_to_that_A": 2.77, "over_the_lowest_form_eV": {"r²SCAN": 0.11}}, {"form": "D", "P": {"height_A": -1.41, "neighbours_A": {"Ru": [2.25, 2.33, 2.34, 2.48, 2.48]}, "next_atom_beyond_those_A": 2.85, "Voronoi_volume_A3": 14.1, "from_the_nearest_Ru_site_A": 0.64, "Bader_charge_e": -0.1}, "emptiest_Ru_site_before_it_was_emptied": {"height_A": -0.93, "neighbours_A": {"N": [2.1]}, "next_atom_beyond_those_A": 2.55, "Voronoi_volume_A3": 12.7}, "nearest_atom_to_that_site_now_A": 2.12, "P_to_that_A": 2.58, "over_the_lowest_form_eV": {"r²SCAN": 0.34}}, {"form": "E", "P": {"height_A": -1.42, "neighbours_A": {"Ru": [2.25, 2.29, 2.34, 2.42, 2.44]}, "next_atom_beyond_those_A": 2.86, "Voronoi_volume_A3": 13.8, "from_the_nearest_Ru_site_A": 0.66, "Bader_charge_e": -0.08}, "emptiest_Ru_site_before_it_was_emptied": {"height_A": -0.93, "neighbours_A": {"N": [2.03]}, "next_atom_beyond_those_A": 2.54, "Voronoi_volume_A3": 12.9}, "nearest_atom_to_that_site_now_A": 2.02, "P_to_that_A": 2.55, "over_the_lowest_form_eV": {"r²SCAN": 0.42}}, {"form": "F", "P": {"height_A": -0.96, "neighbours_A": {"N": [1.79]}, "next_atom_beyond_those_A": 2.44, "Voronoi_volume_A3": 12.9, "from_the_nearest_Ru_site_A": 0.28, "Bader_charge_e": 0.43}, "emptiest_Ru_site_before_it_was_emptied": {"height_A": -0.88, "neighbours_A": {"N": [2.43, 2.43, 2.43], "Ru": [2.6, 2.6, 2.6, 2.66, 2.66, 2.66, 2.74, 2.74, 2.74], "Ti": [2.84]}, "next_atom_beyond_those_A": 3.78, "Voronoi_volume_A3": 12.4}, "nearest_atom_to_that_site_now_A": 2.4, "P_to_that_A": 2.49, "over_the_lowest_form_eV": {"r²SCAN": 0.45}}, {"form": "G", "P": {"height_A": -1.37, "neighbours_A": {"Ru": [2.32, 2.33, 2.35, 2.45, 2.49, 2.54, 2.88, 2.92], "N": [2.85, 2.91, 2.97]}, "next_atom_beyond_those_A": 3.33, "Voronoi_volume_A3": 13.2, "from_the_nearest_Ru_site_A": 0.5, "Bader_charge_e": -0.14}, "emptiest_Ru_site_before_it_was_emptied": {"height_A": -0.93, "neighbours_A": {"N": [2.1]}, "next_atom_beyond_those_A": 2.55, "Voronoi_volume_A3": 12.7}, "nearest_atom_to_that_site_now_A": 2.18, "P_to_that_A": 2.66, "over_the_lowest_form_eV": {"r²SCAN": 0.63}}], "lowest_form_over_the_lowest_state_of_P_here_eV": {"r²SCAN": 0.64, "PBEsol": 1.11, "RPBE": 0.51}, "main_hops": [{"hop": 1, "between_forms": ["G", "F"], "atoms_that_move_A": [["P", 2.49]], "P_at_the_top": {"height_A": -1.06, "neighbours_A": {"N": [2.1], "Ru": [2.3, 2.35, 2.49, 2.6]}, "next_atom_beyond_those_A": 2.89, "Voronoi_volume_A3": 14.2, "Bader_charge_e": 0.1}, "top_over_its_two_ends_eV": {"r²SCAN": [0.39, 0.58]}}, {"hop": 2, "between_forms": ["E", "D"], "atoms_that_move_A": [["Ru", 2.32]], "Ru_at_the_top": {"height_A": -0.93, "neighbours_A": {"N": [1.96]}, "next_atom_beyond_those_A": 2.39, "Voronoi_volume_A3": 15.9, "Bader_charge_e": 0.39, "moment_muB": 0.7}, "top_over_its_two_ends_eV": {"r²SCAN": [1.23, 1.31]}, "top_over_the_lowest_form_eV": {"r²SCAN": 1.65}}], "lowest_route_along_[2-1-10]": {"hops_in_a_repeat": 19, "repeat_A": {"[2-1-10]": 10.82, "[01-10]": 0.0}, "highest_hop": 2, "migration_barrier_eV": {"r²SCAN": 1.65, "PBEsol": 1.44, "RPBE": 1.54}}, "lowest_route_along_[01-10]": {"hops_in_a_repeat": 19, "repeat_A": {"[2-1-10]": 5.41, "[01-10]": 9.37}, "highest_hop": 2, "migration_barrier_eV": {"r²SCAN": 1.65, "PBEsol": 1.44, "RPBE": 1.54}}}, {"defect": "P as an interstitial, or on a site beside an interstitial Ru atom", "searched": {"PET-MAD": {"starts": 248, "forms": 87, "paths": 331}, "r²SCAN": {"forms": 10, "paths": 9, "further_tops_looked_at": 14}}, "forms": [{"form": "A", "P": {"height_A": -1.61, "neighbours_A": {"Ru": [2.15, 2.15, 2.16, 2.28, 2.38]}, "next_atom_beyond_those_A": 2.71, "Voronoi_volume_A3": 11.3, "from_the_nearest_Ru_site_A": 1.07, "Bader_charge_e": -0.01}, "Ru_atom_farthest_off_a_site": {"height_A": 0.16, "neighbours_A": {"N": [1.97, 1.98, 2.06], "P": [2.16]}, "next_atom_beyond_those_A": 2.52, "Voronoi_volume_A3": 10.3, "from_the_nearest_Ru_site_A": 1.12}, "P_to_that_A": 2.16, "host_atoms_well_off_their_sites": 1, "over_the_lowest_form_eV": {"r²SCAN": 0.0}}, {"form": "B", "P": {"height_A": -1.61, "neighbours_A": {"Ru": [2.15, 2.15, 2.16, 2.28, 2.38]}, "next_atom_beyond_those_A": 2.7, "Voronoi_volume_A3": 11.4, "from_the_nearest_Ru_site_A": 1.06, "Bader_charge_e": -0.01}, "Ru_atom_farthest_off_a_site": {"height_A": 0.17, "neighbours_A": {"N": [1.96, 1.98, 2.06], "P": [2.16]}, "next_atom_beyond_those_A": 2.52, "Voronoi_volume_A3": 10.3, "from_the_nearest_Ru_site_A": 1.12}, "P_to_that_A": 2.16, "host_atoms_well_off_their_sites": 1, "over_the_lowest_form_eV": {"r²SCAN": 0.0}}, {"form": "C", "P": {"height_A": -1.41, "neighbours_A": {"Ru": [2.18, 2.21, 2.23, 2.29, 2.38]}, "next_atom_beyond_those_A": 2.68, "Voronoi_volume_A3": 11.7, "from_the_nearest_Ru_site_A": 0.78, "Bader_charge_e": -0.04}, "Ru_atom_farthest_off_a_site": {"height_A": 0.17, "neighbours_A": {"N": [1.94, 2.01, 2.07], "P": [2.18], "Ru": [2.39]}, "next_atom_beyond_those_A": 2.53, "Voronoi_volume_A3": 9.9, "from_the_nearest_Ru_site_A": 1.47}, "P_to_that_A": 2.18, "host_atoms_well_off_their_sites": 1, "over_the_lowest_form_eV": {"r²SCAN": 0.37}}, {"form": "D", "P": {"height_A": -1.64, "neighbours_A": {"Ru": [2.11, 2.15, 2.18, 2.18, 2.21, 2.45]}, "next_atom_beyond_those_A": 2.79, "Voronoi_volume_A3": 10.5, "from_the_nearest_Ru_site_A": 1.36, "Bader_charge_e": 0.14}, "over_the_lowest_form_eV": {"r²SCAN": 1.03}}, {"form": "E", "P": {"height_A": -1.36, "neighbours_A": {"Ru": [2.19, 2.24, 2.26, 2.27, 2.38]}, "next_atom_beyond_those_A": 2.63, "Voronoi_volume_A3": 11.7, "from_the_nearest_Ru_site_A": 0.63, "Bader_charge_e": -0.02}, "Ru_atom_farthest_off_a_site": {"height_A": 0.1, "neighbours_A": {"N": [1.94, 1.95]}, "next_atom_beyond_those_A": 2.19, "Voronoi_volume_A3": 9.9, "from_the_nearest_Ru_site_A": 1.58}, "P_to_that_A": 2.19, "host_atoms_well_off_their_sites": 1, "over_the_lowest_form_eV": {"r²SCAN": 1.06}}], "lowest_form_over_the_lowest_state_of_P_here_eV": {"r²SCAN": 1.57, "PBEsol": 1.41, "RPBE": 1.46}, "main_hops": [{"hop": 1, "between_forms": ["D", "C"], "atoms_that_move_A": [["P", 2.08], ["Ru", 1.21]], "P_at_the_top": {"height_A": -1.56, "neighbours_A": {"Ru": [2.12, 2.14, 2.2, 2.31, 2.31, 2.49, 2.69], "N": [2.69]}, "next_atom_beyond_those_A": 3.01, "Voronoi_volume_A3": 10.9, "Bader_charge_e": 0.03}, "top_over_its_two_ends_eV": {"r²SCAN": [0.59, 1.26]}, "top_over_the_lowest_form_eV": {"r²SCAN": 1.63}}, {"hop": 2, "between_forms": ["E", "E"], "atoms_that_move_A": [["Ru", 2.15]], "Ru_at_the_top": {"height_A": -0.03, "neighbours_A": {"N": [2.02, 2.02, 2.02], "P": [2.03]}, "next_atom_beyond_those_A": 2.4, "Voronoi_volume_A3": 10.2, "Bader_charge_e": 0.32}, "top_over_its_two_ends_eV": {"r²SCAN": [0.79, 0.79]}, "top_over_the_lowest_form_eV": {"r²SCAN": 1.85}}], "lowest_route_along_[2-1-10]": {"hops_in_a_repeat": 8, "repeat_A": {"[2-1-10]": 10.82, "[01-10]": 0.0}, "highest_hop": 2, "migration_barrier_eV": {"r²SCAN": 1.85, "PBEsol": 2.04, "RPBE": 1.67}}, "lowest_route_along_[01-10]": {"hops_in_a_repeat": 8, "repeat_A": {"[2-1-10]": 5.41, "[01-10]": 9.37}, "highest_hop": 2, "migration_barrier_eV": {"r²SCAN": 1.85, "PBEsol": 2.04, "RPBE": 1.67}}}], "result": {"in the perfect crystal": {"carried_in_r²SCAN_by": "P in place of Ru, with one Ru vacancy", "activation_energy_eV": {"r²SCAN": 3.62, "PBEsol": 3.96, "RPBE": 3.35}}, "along [2-1-10]": {"carried_in_r²SCAN_by": "P in place of Ru, with one Ru vacancy", "activation_energy_eV": {"r²SCAN": 2.29, "PBEsol": 2.55, "RPBE": 2.05}}, "along [01-10]": {"carried_in_r²SCAN_by": "P in place of Ru, with one Ru vacancy", "activation_energy_eV": {"r²SCAN": 2.29, "PBEsol": 2.55, "RPBE": 2.05}}, "segregation_energy_eV_negative_if_bound": {"r²SCAN": -0.78, "PBEsol": -0.51, "RPBE": -0.83}, "easiest_top_over_the_lowest_state_in_the_perfect_crystal_eV": {"r²SCAN": 1.51, "PBEsol": 2.05, "RPBE": 1.22}, "easiest_direction_less_the_perfect_crystal_eV": {"r²SCAN": -1.33, "PBEsol": -1.41, "RPBE": -1.31}, "agreement": "The methods agree on the sign. In r²SCAN, PBEsol and RPBE the activation energy is lower along the interface. They span 0.10 eV, or 7% of the largest.", "with_the_segregation_energy_counted": {"about": "That difference plus the segregation energy is the change in the activation energy of the flux of P, while it's dilute and in equilibrium with the perfect crystal. A strongly bound one soon fills its sites, and then gains less.", "easiest_direction_less_the_perfect_crystal_eV": {"r²SCAN": -2.11, "PBEsol": -1.91, "RPBE": -2.13}, "agreement": "The methods agree on the sign. In r²SCAN, PBEsol and RPBE that flux has a lower activation energy along the interface. They span 0.22 eV, or 10% of the largest."}, "log10_rates": {"about": "The common logarithm of (kT/h) exp(−E/kT), per second, with that activation energy as E. The prefactor is assumed, and entropies and correlation are left out, so it may be off by a few powers of ten.", "at_100_C": {"easiest direction": {"r²SCAN": -18.0, "PBEsol": -21.5, "RPBE": -14.8, "spread": 6.7}, "perfect crystal": {"r²SCAN": -36.0, "PBEsol": -40.6, "RPBE": -32.4, "spread": 8.2}}, "at_400_C": {"easiest direction": {"r²SCAN": -4.0, "PBEsol": -5.9, "RPBE": -2.2, "spread": 3.7}, "perfect crystal": {"r²SCAN": -14.0, "PBEsol": -16.5, "RPBE": -11.9, "spread": 4.6}}}}, "structures": {"of": "P in place of Ru, with one Ru vacancy, at the interface, relaxed in r²SCAN", "cell_A": [[10.8172, 0.0, 0.0], [-5.4086, 9.368, 0.0], [0.0, 0.0, 21.232]], "interface_at_z_A": 10.62, "symbols": "Ti Ti Ti Ti Ti Ti Ti Ti Ti Ti Ti Ti Ti N N N N N N N N N N N N N Ru Ru Ru Ru Ru Ru Ru Ru Ru Ru Ru Ru Ru Ru Ru Ru N N N N N N N N N N N N N Ti Ti Ti Ti Ti Ti Ti Ti Ti Ti Ti Ti Ti N N N N N N N N N N N N N Ti Ti Ti Ti Ti Ti Ti Ti Ti Ti Ti Ti Ti N N N N N N N N N N N N N Ru Ru Ru Ru Ru Ru Ru Ru Ru Ru Ru Ru Ru Ru Ru Ru Ru Ru Ru Ru Ru Ru Ru Ru Ru Ru Ru Ru Ru Ru Ru Ru Ru Ru Ru Ru Ru Ru Ru Ru Ru Ru Ru Ru Ru Ru Ru Ru Ru Ru Ru Ru Ru Ru Ru Ru Ru Ru Ru Ru Ru Ru Ru Ru Ru Ru Ru Ru Ru Ru Ru Ru Ru Ru Ru Ru Ru Ru P", "lowest_form_A": [[7.05, 2.64, 17.57], [9.14, 0.45, 17.53], [-0.86, 3.33, 17.61], [5.87, 7.68, 17.61], [1.25, 1.21, 17.66], [2.05, 4.12, 17.53], [-2.89, 5.52, 17.57], [-2.04, 8.42, 17.53], [4.15, 1.97, 17.61], [5.0, 4.84, 17.57], [-0.01, 6.27, 17.53], [0.85, 9.13, 17.53], [2.9, 6.96, 17.53], [8.69, 2.13, 18.5], [5.36, 9.35, 18.65], [0.83, 2.95, 18.65], [-3.27, 7.19, 18.5], [2.96, 0.7, 18.65], [3.74, 3.67, 18.5], [-1.24, 5.04, 18.5], [-0.4, 7.94, 18.65], [5.81, 1.44, 18.5], [6.66, 4.33, 18.43], [1.65, 5.78, 18.65], [2.5, 8.64, 18.65], [4.58, 6.51, 18.5], [-4.25, 8.99, 20.37], [-0.08, 2.08, 20.37], [-1.44, 4.42, 20.41], [-2.9, 6.71, 20.42], [-1.46, 8.97, 20.31], [2.67, 1.92, 20.37], [1.29, 4.35, 20.31], [-0.12, 6.71, 20.39], [1.29, 9.0, 20.39], [5.38, 1.93, 20.41], [3.97, 4.24, 20.42], [2.57, 6.64, 20.39], [3.92, 9.04, 20.31], [8.09, 2.05, 20.42], [6.66, 4.33, 20.43], [5.22, 6.63, 20.41], [-3.39, 7.25, 11.61], [-1.26, 5.07, 11.47], [-0.44, 7.91, 11.6], [0.84, 2.9, 11.63], [1.67, 5.77, 11.59], [2.45, 8.67, 11.62], [2.89, 0.69, 11.64], [3.71, 3.58, 11.58], [4.51, 6.51, 11.51], [10.77, 0.04, 11.64], [5.8, 1.4, 11.5], [6.65, 4.39, 11.36], [8.71, 2.16, 11.52], [6.17, 6.03, 12.48], [8.28, 3.87, 12.44], [-1.72, 6.75, 12.52], [-0.44, 1.74, 12.52], [0.41, 4.59, 12.54], [1.23, 7.45, 12.62], [-3.81, 8.91, 12.53], [2.49, 2.38, 12.53], [3.3, 5.26, 12.55], [4.11, 8.2, 12.54], [4.56, 0.21, 12.54], [5.42, 3.1, 12.39], [7.47, 1.0, 12.54], [-2.93, 5.53, 13.82], [-0.86, 3.37, 13.84], [-0.02, 6.24, 13.85], [1.23, 1.21, 13.9], [2.06, 4.08, 13.87], [2.91, 6.98, 13.86], [-2.1, 8.41, 13.88], [4.16, 1.93, 13.86], [4.99, 4.82, 13.82], [5.8, 7.7, 13.87], [0.81, 9.14, 13.86], [7.05, 2.67, 13.81], [9.14, 0.5, 13.87], [6.64, 4.33, 15.0], [8.73, 2.17, 15.05], [-1.24, 5.05, 15.04], [5.39, 9.38, 15.08], [0.82, 2.89, 15.08], [1.66, 5.79, 15.06], [-3.34, 7.21, 15.06], [2.9, 0.73, 15.09], [3.74, 3.61, 15.04], [4.55, 6.52, 15.05], [-0.42, 7.91, 15.06], [5.8, 1.43, 15.04], [2.46, 8.65, 15.06], [8.31, 3.85, 16.21], [-0.42, 1.69, 16.29], [0.41, 4.57, 16.26], [-3.76, 8.9, 16.29], [2.49, 2.4, 16.29], [3.32, 5.29, 16.24], [-1.67, 6.73, 16.24], [4.57, 0.25, 16.26], [5.4, 3.13, 16.21], [6.23, 6.02, 16.22], [1.24, 7.45, 16.27], [7.48, 0.97, 16.24], [4.15, 8.18, 16.26], [-0.1, 0.44, 1.21], [-1.43, 2.78, 1.24], [-2.81, 5.11, 1.24], [-4.17, 7.46, 1.24], [2.6, 0.42, 1.2], [1.26, 2.77, 1.21], [-0.08, 5.11, 1.22], [-1.46, 7.45, 1.21], [5.3, 0.41, 1.22], [3.96, 2.75, 1.23], [2.61, 5.1, 1.21], [1.25, 7.45, 1.21], [8.02, 0.43, 1.21], [6.67, 2.78, 1.25], [5.31, 5.1, 1.24], [3.96, 7.47, 1.22], [3.97, 9.02, 3.34], [8.03, 2.0, 3.35], [6.67, 4.33, 3.36], [5.32, 6.66, 3.35], [-4.15, 9.01, 3.35], [-0.08, 1.99, 3.36], [-1.45, 4.33, 3.37], [-2.8, 6.67, 3.35], [-1.45, 9.01, 3.33], [2.62, 1.98, 3.36], [1.27, 4.32, 3.34], [-0.1, 6.67, 3.33], [1.27, 9.02, 3.34], [5.33, 1.99, 3.35], [3.98, 4.32, 3.36], [2.62, 6.67, 3.33], [8.05, 0.42, 5.48], [6.68, 2.77, 5.52], [5.34, 5.1, 5.52], [4.01, 7.46, 5.48], [-0.08, 0.42, 5.5], [-1.44, 2.75, 5.51], [-2.79, 5.11, 5.52], [-4.12, 7.45, 5.5], [2.63, 0.43, 5.5], [1.27, 2.77, 5.5], [-0.08, 5.07, 5.48], [-1.44, 7.46, 5.48], [5.3, 0.44, 5.48], [3.97, 2.78, 5.5], [2.62, 5.1, 5.48], [1.27, 7.46, 5.48], [3.98, 9.0, 7.62], [8.01, 1.96, 7.65], [6.68, 4.28, 7.68], [5.38, 6.65, 7.62], [-4.11, 9.01, 7.62], [-0.07, 1.97, 7.61], [-1.47, 4.31, 7.64], [-2.73, 6.68, 7.65], [-1.42, 9.02, 7.6], [2.63, 1.99, 7.61], [1.28, 4.33, 7.62], [-0.08, 6.63, 7.54], [1.26, 9.07, 7.55], [5.35, 2.04, 7.6], [3.97, 4.36, 7.66], [2.68, 6.67, 7.54], [7.97, 0.09, 9.78], [5.4, 5.12, 9.77], [4.15, 7.36, 9.66], [-0.07, 0.35, 9.67], [-1.47, 2.66, 9.69], [-2.75, 5.06, 9.8], [-3.99, 7.46, 9.69], [2.7, 0.47, 9.67], [1.21, 2.79, 9.66], [-0.18, 5.01, 9.67], [-1.1, 7.56, 9.71], [5.37, 0.66, 9.68], [3.89, 2.9, 9.71], [2.42, 5.33, 9.74], [1.3, 7.46, 9.28]], "top_of_the_easiest_route_A": [[7.05, 2.64, 17.57], [9.14, 0.45, 17.53], [-0.86, 3.33, 17.61], [5.87, 7.68, 17.61], [1.25, 1.21, 17.66], [2.05, 4.12, 17.53], [-2.89, 5.52, 17.57], [-2.04, 8.42, 17.53], [4.15, 1.97, 17.61], [5.0, 4.84, 17.57], [-0.01, 6.27, 17.53], [0.85, 9.13, 17.53], [2.9, 6.96, 17.53], [8.69, 2.13, 18.5], [5.36, 9.35, 18.65], [0.83, 2.95, 18.65], [-3.27, 7.19, 18.5], [2.96, 0.7, 18.65], [3.74, 3.67, 18.5], [-1.24, 5.04, 18.5], [-0.4, 7.94, 18.65], [5.81, 1.44, 18.5], [6.66, 4.33, 18.43], [1.65, 5.78, 18.65], [2.5, 8.64, 18.65], [4.58, 6.51, 18.5], [-4.25, 8.99, 20.37], [-0.08, 2.08, 20.37], [-1.44, 4.42, 20.41], [-2.9, 6.71, 20.42], [-1.46, 8.97, 20.31], [2.67, 1.92, 20.37], [1.29, 4.35, 20.31], [-0.12, 6.71, 20.39], [1.29, 9.0, 20.39], [5.38, 1.93, 20.41], [3.97, 4.24, 20.42], [2.57, 6.64, 20.39], [3.92, 9.04, 20.31], [8.09, 2.05, 20.42], [6.66, 4.33, 20.43], [5.22, 6.63, 20.41], [-3.42, 7.21, 11.62], [-1.27, 4.99, 11.42], [-0.46, 7.87, 11.55], [0.8, 2.88, 11.61], [1.58, 5.71, 11.43], [2.45, 8.51, 11.45], [2.86, 0.68, 11.65], [3.69, 3.56, 11.59], [4.48, 6.43, 11.49], [10.74, -0.03, 11.63], [5.76, 1.36, 11.6], [6.62, 4.39, 11.48], [8.68, 2.17, 11.58], [6.14, 5.99, 12.54], [8.25, 3.82, 12.51], [-1.74, 6.7, 12.5], [-0.47, 1.67, 12.48], [0.35, 4.54, 12.58], [1.2, 7.4, 12.59], [-3.82, 8.87, 12.53], [2.45, 2.36, 12.53], [3.25, 5.23, 12.58], [4.07, 8.12, 12.55], [4.52, 0.16, 12.53], [5.37, 3.07, 12.49], [7.44, 0.86, 12.42], [-2.95, 5.51, 13.84], [-0.88, 3.34, 13.85], [-0.05, 6.21, 13.84], [1.21, 1.19, 13.9], [2.03, 4.06, 13.86], [2.87, 6.93, 13.84], [-2.11, 8.38, 13.87], [4.13, 1.91, 13.87], [4.96, 4.79, 13.83], [5.78, 7.68, 13.87], [0.8, 9.1, 13.83], [7.03, 2.63, 13.82], [9.1, 0.45, 13.84], [6.62, 4.32, 15.03], [8.71, 2.14, 15.03], [-1.26, 5.04, 15.05], [5.38, 9.35, 15.08], [0.8, 2.87, 15.08], [1.64, 5.76, 15.05], [-3.35, 7.2, 15.05], [2.89, 0.72, 15.08], [3.72, 3.6, 15.05], [4.52, 6.49, 15.05], [-0.43, 7.88, 15.04], [5.81, 1.41, 15.03], [2.45, 8.62, 15.03], [8.3, 3.83, 16.21], [-0.43, 1.68, 16.29], [0.4, 4.56, 16.26], [-3.77, 8.9, 16.29], [2.47, 2.38, 16.29], [3.3, 5.28, 16.25], [-1.68, 6.72, 16.24], [4.57, 0.23, 16.25], [5.39, 3.11, 16.22], [6.22, 6.0, 16.22], [1.23, 7.44, 16.26], [7.48, 0.95, 16.23], [4.14, 8.16, 16.26], [-0.09, 0.45, 1.2], [-1.42, 2.79, 1.24], [-2.8, 5.13, 1.24], [-4.16, 7.48, 1.24], [2.61, 0.43, 1.2], [1.27, 2.78, 1.21], [-0.07, 5.12, 1.22], [-1.44, 7.47, 1.21], [5.31, 0.42, 1.21], [3.96, 2.76, 1.24], [2.61, 5.12, 1.21], [1.26, 7.46, 1.21], [8.03, 0.44, 1.22], [6.68, 2.79, 1.24], [5.32, 5.12, 1.25], [3.96, 7.48, 1.22], [4.0, 9.04, 3.35], [8.05, 2.02, 3.34], [6.69, 4.37, 3.35], [5.33, 6.7, 3.36], [-4.13, 9.04, 3.36], [-0.06, 2.01, 3.37], [-1.42, 4.37, 3.35], [-2.78, 6.7, 3.35], [-1.43, 9.03, 3.33], [2.63, 2.0, 3.35], [1.29, 4.36, 3.36], [-0.07, 6.7, 3.34], [1.29, 9.03, 3.32], [5.34, 2.0, 3.34], [3.99, 4.36, 3.35], [2.64, 6.7, 3.37], [8.06, 0.43, 5.47], [6.67, 2.84, 5.42], [5.36, 5.16, 5.5], [4.02, 7.5, 5.53], [-0.04, 0.46, 5.52], [-1.37, 2.84, 5.46], [-2.72, 5.15, 5.5], [-4.09, 7.49, 5.5], [2.66, 0.47, 5.5], [1.29, 2.81, 5.51], [-0.04, 5.15, 5.54], [-1.39, 7.5, 5.5], [5.37, 0.44, 5.48], [3.98, 2.82, 5.46], [2.66, 5.16, 5.53], [1.32, 7.5, 5.52], [4.01, 9.11, 7.67], [8.07, 2.05, 7.4], [6.76, 4.42, 7.64], [5.4, 6.71, 7.65], [-4.04, 9.05, 7.62], [-0.09, 2.04, 7.67], [-1.35, 4.36, 7.7], [-2.7, 6.7, 7.62], [-1.36, 9.08, 7.6], [2.66, 2.04, 7.6], [1.33, 4.4, 7.66], [0.0, 6.74, 7.65], [1.37, 9.09, 7.64], [5.32, 2.02, 7.52], [4.06, 4.4, 7.63], [2.69, 6.76, 7.68], [8.7, 1.68, 9.69], [5.46, 5.2, 9.84], [4.14, 7.44, 9.72], [0.08, 0.37, 9.7], [-2.56, 5.18, 9.8], [-3.92, 7.46, 9.68], [2.75, 0.53, 9.66], [1.27, 2.81, 9.68], [0.12, 5.29, 9.82], [-1.25, 7.59, 9.68], [5.49, 0.63, 9.71], [3.95, 2.91, 9.68], [2.71, 5.19, 9.7], [1.41, 7.59, 9.78], [6.62, 2.78, 9.24]]}, "run_times": ["search for forms and paths on the learned potential PET-MAD, 35 runs (95 to 188 atoms): 2 to 2,639 s each on 8 vCPUs (AMD EPYC, Intel Xeon).", "search for forms and paths on the learned potential PET-MAD, 2 runs (186 to 188 atoms): 5,261 to 5,303 s each on 16 vCPUs (AMD EPYC).", "force constants on the learned potential PET-MAD, from which DFT's optimiser starts, 23 runs (186 to 188 atoms): 50 to 626 s each on 8 vCPUs (AMD EPYC, Intel Xeon).", "r²SCAN relaxations of forms, paths and saddles in the DFT code, 30 runs (186 to 188 atoms): 12 to 214 s each on one H100.", "r²SCAN single point, with a search for lower electronic states, in the DFT code, 18 runs (186 to 188 atoms): 48 to 65 s each on one H100.", "PBEsol stresses of the perfect crystal, for its lattice, in the DFT code (2 atoms): 13 s on 16 vCPUs (AMD EPYC).", "PBEsol single point, with a search for lower electronic states, in the DFT code, 7 runs (186 to 188 atoms): 31 to 48 s each on one H100.", "RPBE stresses of the perfect crystal, for its lattice, in the DFT code (2 atoms): 13 s on 16 vCPUs (AMD EPYC).", "RPBE single point, with a search for lower electronic states, in the DFT code, 7 runs (186 to 188 atoms): 32 to 40 s each on one H100.", "r²SCAN single point, with a search for lower electronic states, in the DFT code (187 atoms): 47 s on one H200.", "PBEsol single point, with a search for lower electronic states, in the DFT code (187 atoms): 29 s on one H200.", "RPBE single point, with a search for lower electronic states, in the DFT code (187 atoms): 29 s on one H200.", "r²SCAN relaxations of forms, paths and saddles in the DFT code, 13 runs (95 to 97 atoms): 150 to 1,717 s each on 8 vCPUs (AMD EPYC, Intel Xeon).", "r²SCAN single point, with a search for lower electronic states, in the DFT code, 9 runs (95 to 97 atoms): 584 to 1,173 s each on 8 vCPUs (AMD EPYC, AMD EPYC 9755, Intel Xeon).", "PBEsol single point, with a search for lower electronic states, in the DFT code, 6 runs (95 to 97 atoms): 355 to 743 s each on 8 vCPUs (AMD EPYC, AMD EPYC 9755, Intel Xeon).", "RPBE single point, with a search for lower electronic states, in the DFT code, 6 runs (95 to 97 atoms): 338 to 1,301 s each on 8 vCPUs (AMD EPYC, AMD EPYC 9755, Intel Xeon)."]}